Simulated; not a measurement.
{"series": "Ordered monolayers: R = ethyl; bare Ru(0001); 5.29 molecules per nm²", "what_changes": "the head", "about": "These values are gathered from the members' own records, and the series may have further members that aren't given here. A pair of members is compared in the methods that have both. The methods disagree on it if two put it in opposite orders, each by more than any stated margin, and it's otherwise too close to tell if one is within that margin. Signs are counted likewise. A percentage is null where the mean size is within the margin. Agreement between methods doesn't show that they're right.", "quantities": [{"quantity": "the energy of the equation, per molecule, in eV", "methods_and_checks": ["Plane-wave PAW DFT in VASP 6.6.1, at 0 K with no vibrations. rev-vdW-DF2 relaxed the structures, and r²SCAN+rVV10, optB88-vdW and BEEF-vdW are single points on those. These calculations missed our marks against measured monolayers, as their changes of work function are off by 69 to 87%, mostly too negative, and their energies are unchecked. A second, harder search of 55 random layers found a packing over 0.1 eV lower for 3 of them, by up to 0.3 eV (16%). It moved their changes of work function, which depend strongly on the packing, by about 0.14 eV (12%) on average, and by up to 1.6 eV."], "members": [{"member": "R–COOH → RCOO* + ½ H₂", "rev-vdW-DF2": -1.48, "r²SCAN+rVV10": -1.68, "optB88-vdW": -1.64, "BEEF-vdW": -1.07}, {"member": "R–SH → RS* + ½ H₂", "rev-vdW-DF2": -2.25, "r²SCAN+rVV10": -2.41, "optB88-vdW": -2.18, "BEEF-vdW": -1.81}], "agreement": {"margin": 0.1, "all methods": {"on_each_member's_sign": {"agree": 2, "disagree": 0}, "on_each_pair's_order": {"agree": 1, "disagree": 0}}, "r²SCAN+rVV10 against rev-vdW-DF2": {"on_each_member's_sign": {"agree": 2, "disagree": 0}, "on_each_pair's_order": {"agree": 1, "disagree": 0}, "mean_difference": -0.18, "mean_absolute_difference_as_percent_of_the_mean_size": 9.7, "mean_absolute_difference_in_changes_between_members_as_percent_of_their_mean_size": 5.2}, "optB88-vdW against rev-vdW-DF2": {"on_each_member's_sign": {"agree": 2, "disagree": 0}, "on_each_pair's_order": {"agree": 1, "disagree": 0}, "mean_difference": -0.045, "mean_absolute_difference_as_percent_of_the_mean_size": 6.2, "mean_absolute_difference_in_changes_between_members_as_percent_of_their_mean_size": 29.9}, "BEEF-vdW against rev-vdW-DF2": {"on_each_member's_sign": {"agree": 2, "disagree": 0}, "on_each_pair's_order": {"agree": 1, "disagree": 0}, "mean_difference": 0.425, "mean_absolute_difference_as_percent_of_the_mean_size": 22.8, "mean_absolute_difference_in_changes_between_members_as_percent_of_their_mean_size": 3.9}}}, {"quantity": "the change of work function, in eV", "methods_and_checks": ["Plane-wave PAW DFT in VASP 6.6.1, at 0 K with no vibrations. rev-vdW-DF2 relaxed the structures, and r²SCAN+rVV10, optB88-vdW and BEEF-vdW are single points on those. These calculations missed our marks against measured monolayers, as their changes of work function are off by 69 to 87%, mostly too negative, and their energies are unchecked. A second, harder search of 55 random layers found a packing over 0.1 eV lower for 3 of them, by up to 0.3 eV (16%). It moved their changes of work function, which depend strongly on the packing, by about 0.14 eV (12%) on average, and by up to 1.6 eV."], "members": [{"member": "R–COOH → RCOO* + ½ H₂", "rev-vdW-DF2": -1.83, "r²SCAN+rVV10": -1.82, "optB88-vdW": -1.76, "BEEF-vdW": -1.63}, {"member": "R–SH → RS* + ½ H₂", "rev-vdW-DF2": -2.47, "r²SCAN+rVV10": -2.47, "optB88-vdW": -2.41, "BEEF-vdW": -2.24}], "agreement": {"margin": 0.3, "all methods": {"on_each_member's_sign": {"agree": 2, "disagree": 0}, "on_each_pair's_order": {"agree": 1, "disagree": 0}}, "r²SCAN+rVV10 against rev-vdW-DF2": {"on_each_member's_sign": {"agree": 2, "disagree": 0}, "on_each_pair's_order": {"agree": 1, "disagree": 0}, "mean_difference": 0.005, "mean_absolute_difference_as_percent_of_the_mean_size": 0.2, "mean_absolute_difference_in_changes_between_members_as_percent_of_their_mean_size": 1.6}, "optB88-vdW against rev-vdW-DF2": {"on_each_member's_sign": {"agree": 2, "disagree": 0}, "on_each_pair's_order": {"agree": 1, "disagree": 0}, "mean_difference": 0.065, "mean_absolute_difference_as_percent_of_the_mean_size": 3.0, "mean_absolute_difference_in_changes_between_members_as_percent_of_their_mean_size": 1.6}, "BEEF-vdW against rev-vdW-DF2": {"on_each_member's_sign": {"agree": 2, "disagree": 0}, "on_each_pair's_order": {"agree": 1, "disagree": 0}, "mean_difference": 0.215, "mean_absolute_difference_as_percent_of_the_mean_size": 10.0, "mean_absolute_difference_in_changes_between_members_as_percent_of_their_mean_size": 4.7}}}]}